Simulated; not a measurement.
{"material": "P6₃/mmc MoS₂(0001) on Cmc2₁ Si₂N₂O(100)", "family": "junctions of semiconductors and insulators", "design": {"substrate": "Si2N2O", "film": "MoS2", "fit": 1}, "method": "One abrupt interface between two stoichiometric slabs in vacuum, at 0 K, with the film strained to the substrate. Indices are on the axes of each space group's standard setting. Each crystal was relaxed beforehand in r²SCAN+rVV10 in VASP. The learned potential PET-MAD ranked its faces and endings, and with D3 chose the arrangement, and but for magnetic metals and some other magnets set the film's thinning and inner displacements and each slab's far face, which DFT holds as they are. r²SCAN+rVV10 in our DFT code (PAW, 480 eV, dipole correction) relaxed up to 6 Å on each side of the interface, and the same atoms of each slab alone, for up to three pairs of endings. The values are those of the pair with the highest work of separation less the cost of its two cuts, which is the potential's less what the bare slabs gain in DFT. That pair's bare substrate is then looked up in a table, made once beforehand, of the slabs that this library's calculations relaxed for the same cut of that face. The lowest in the same cell and on the same k-mesh is taken, unless one on another mesh, or in a smaller cell that tiles this one, is clearly lower. Any with more paired anions is passed over. The table's slab is run as it stands, in this cell and on this k-mesh, and here it's 0.39 J/m² lower than the search's own. So the work of separation, the substrate's bare levels and the dipole are that slab's. The bare film is the search's own, and may not be its lowest. The film is then joined to that slab again, as it is wherever under 0.5 J/m² of work is left. On that build the new cell ends 0.39 J/m² below the first, so it's reported, and its positions from the learned potential are that placing's. The single points of both bare slabs are then that build's too, as are the bulk runs that line the slabs up. HSE06's edges are from an earlier build, and keep the places that they have there against the middle of r²SCAN+rVV10's gap. Band edges are those of the unstrained bulk crystals in HSE06, plus any spin–orbit shift, lined up by the atoms' potentials in each slab's middle, and followed to the interface along any field there. The spin–orbit shifts of MoS₂ are from r²SCAN in VASP.", "check_against_measurements": {"summary": "The valence offsets were compared with published measurements on 103 pairs, whatever face was measured, and the conduction offsets on 40, many of them derived from measured gaps. They were 0.91 and 0.93 eV off (root mean square). Half of the valence offsets were within 0.38 eV, but 19 missed by over 1 eV, and the worst by 3.9 eV. Sorted afterwards, those with a face that is said to be made neutral by a partly filled plane, or with a warning of a field, did no better than predicting no change, and those with a gap of over 6 eV were about 1.2 eV off. The work and the dipole are unchecked. About a fifth of the library was added after this comparison: most of its magnets, ordered alloys and semimetals, every crystal of over 24 atoms, and those with Pr, Nd or a noble gas.", "properties": {"valence offset": {"bar": "missed, with a mean error in a change of 0.92 eV, against a bar of 0.35 and 1.76 for predicting no change", "least_change_taken_as_resolved": "0.95 eV"}, "conduction offset": {"bar": "missed, with a mean error in a change of 0.70 eV, against a bar of 0.35 and 1.42 for predicting no change", "least_change_taken_as_resolved": "0.95 eV"}}}, "warnings": ["Nothing tests how far the two crystals would react in time, or whether this interface could be grown. Other faces, endings or oxygen contents can give very different values."], "caution": "Some of these results are doubtful; see the notes after them.", "substrate": {"formula": "Si2N2O", "space_group": "Cmc2_1", "lattice_lengths_A": [8.874, 5.489, 4.849], "face": "(100)", "cells_in_the_ending": 1, "outer_planes_before_relaxing": "O, Si₂ at 1.6 Å, N₂ at 1.9 Å, N₂ at 2.5 Å (the cut goes through a plane of O₂, and leaves it partly filled, with O)", "on_the_relaxed_bare_face": "each element's outermost atom lies at a depth of 0.0 Å for O, 1.2 Å for Si and 1.4 Å for N", "hse06_gap_eV": 6.65, "r2scan_rvv10_gap_without_spin_orbit_coupling_eV": 5.56, "spin_orbit_coupling_included": false, "bare_ionisation_energy_eV": 8.05, "bare_electron_affinity_eV": 1.4}, "film": {"formula": "MoS2", "space_group": "P6_3/mmc", "lattice_lengths_A": [3.175, 3.175, 12.402], "face": "(0001)", "cells_in_the_ending": 1, "outer_planes_before_relaxing": "S, Mo at 1.6 Å", "on_the_relaxed_bare_face": "each element's outermost atom lies at a depth of 0.0 Å for S and 1.5 Å for Mo", "note": "The lattice lengths are the unstrained crystal's, and the bare levels the strained film's.", "hse06_gap_eV": 1.45, "r2scan_rvv10_gap_without_spin_orbit_coupling_eV": 1.01, "spin_orbit_coupling_included": true, "bare_ionisation_energy_eV": 5.77, "bare_electron_affinity_eV": 4.32}, "fit": "6 cells of MoS₂(0001) on 2 of Si₂N₂O(100), with [1-100] along [010], in 53.2 Å² and 172 atoms; the film is strained by +1.8% and −0.2% in the plane and +0.1% along its normal", "values": {"valence_offset_eV": 2.32, "conduction_offset_eV": -2.89, "work_of_separation_J_per_m2": 0.25, "shortest_distance_across_A": 3.0, "interface_dipole_eV": 0.04, "alignment": "straddling (type I), with the lower conduction edge in MoS₂ and the higher valence edge in MoS₂"}, "standard_errors": {}, "definitions": {"valence_offset_eV": "The film's valence edge less the substrate's.", "conduction_offset_eV": "The film's conduction edge less the substrate's.", "work_of_separation_J_per_m2": "The energy to part the interface into two relaxed slabs, with the film still strained.", "shortest_distance_across_A": "The shortest distance between an atom of the substrate and one of the film.", "interface_dipole_eV": "How far joining raises the film's levels against the substrate's, from where a common vacuum level puts them."}, "search": ["the learned potential PET-MAD, with D3's dispersion, relaxed 32 placings, and has a work of separation of 0.38 J/m² for the first joined cell, against its own bare slabs", "Si₂N₂O ends, before relaxing and in one cell of its face, in O, Si₂ at 1.6 Å, N₂ at 1.9 Å, N₂ at 2.5 Å (the cut goes through a plane of O₂, and leaves it partly filled, with O)", "MoS₂ ends, before relaxing and in one cell of its face, in S, Mo at 1.6 Å"], "other_endings": [], "bonding": "shortest distance across 3.00 Å (S–O, the film's atom first); contacts within 1.17 times their covalent radii and 0.7 Å of both atoms' shortest: none", "structure": {"cell_A": [[0.0, 5.489, 0.0], [-9.698, 0.0, 0.0], [0.0, 0.0, 60.48]], "symbols": "O Si Si N N N N Si Si O O Si Si N N N N Si Si O O Si Si N N N N Si Si O O Si Si N N N N Si Si O O Si Si N N N N Si Si O O Si Si N N N N Si Si O O Si Si N N N N Si Si O O Si Si N N N N Si Si O O Si Si N N N N Si Si O O Si Si N N N N Si Si O S Mo S S Mo S S Mo S S Mo S S Mo S S Mo S S Mo S S Mo S S Mo S S Mo S S Mo S S Mo S S Mo S S Mo S S Mo S S Mo S S Mo S S Mo S S Mo S S Mo S S Mo S S Mo S S Mo S S Mo S", "substrate_atoms": 100, "positions_from_the_learned_potential_A": [[-4.51, 1.61, 7.29], [-9.64, 1.88, 8.76], [-2.45, 3.49, 9.32], [-1.63, 2.06, 9.33], [-4.09, 3.45, 9.36], [-4.1, 0.74, 9.95], [-1.65, 4.84, 9.85], [-2.44, 0.85, 10.25], [-9.67, 4.72, 10.26], [-4.63, 4.32, 11.83], [-2.14, 1.15, 11.83], [-0.0, 4.66, 13.4], [-2.43, 0.83, 13.4], [-1.68, 4.81, 13.76], [-4.1, 0.68, 13.76], [-4.1, 3.43, 14.33], [-1.68, 2.06, 14.33], [-2.43, 3.57, 14.7], [-0.0, 1.91, 14.7], [-4.59, 1.57, 16.26], [-2.17, 3.92, 16.26], [-0.0, 1.91, 17.83], [-2.43, 3.57, 17.83], [-1.68, 2.06, 18.2], [-4.1, 3.43, 18.2], [-4.1, 0.68, 18.77], [-1.68, 4.81, 18.77], [-2.43, 0.83, 19.13], [-0.0, 4.66, 19.13], [-4.59, 4.32, 20.7], [-2.17, 1.17, 20.7], [-0.0, 4.66, 22.27], [-2.43, 0.83, 22.27], [-1.68, 4.81, 22.63], [-4.1, 0.68, 22.63], [-4.1, 3.43, 23.21], [-1.68, 2.06, 23.21], [-2.43, 3.57, 23.57], [-0.0, 1.91, 23.57], [-4.54, 1.85, 25.22], [-2.3, 3.66, 25.13], [-9.37, 2.29, 26.81], [-2.15, 3.84, 26.7], [-1.3, 2.48, 27.36], [-3.78, 3.8, 27.34], [-3.66, 1.03, 27.68], [-1.26, 5.26, 26.77], [-1.95, 0.96, 27.84], [-9.58, 5.17, 27.82], [-0.95, 0.29, 29.05], [-9.36, 1.61, 7.29], [-4.79, 1.88, 8.76], [-7.3, 3.49, 9.32], [-6.48, 2.06, 9.33], [-8.94, 3.45, 9.36], [-8.95, 0.74, 9.95], [-6.49, 4.84, 9.85], [-7.29, 0.85, 10.25], [-4.82, 4.72, 10.26], [-9.47, 4.32, 11.83], [-6.99, 1.15, 11.83], [-4.85, 4.66, 13.4], [-7.27, 0.83, 13.4], [-6.52, 4.81, 13.76], [-8.95, 0.68, 13.76], [-8.95, 3.43, 14.33], [-6.52, 2.06, 14.33], [-7.27, 3.57, 14.7], [-4.85, 1.91, 14.7], [-9.44, 1.57, 16.26], [-7.02, 3.92, 16.26], [-4.85, 1.91, 17.83], [-7.27, 3.57, 17.83], [-6.52, 2.06, 18.2], [-8.95, 3.43, 18.2], [-8.95, 0.68, 18.77], [-6.52, 4.81, 18.77], [-7.27, 0.83, 19.13], [-4.85, 4.66, 19.13], [-9.44, 4.32, 20.7], [-7.02, 1.17, 20.7], [-4.85, 4.66, 22.27], [-7.27, 0.83, 22.27], [-6.52, 4.81, 22.63], [-8.95, 0.68, 22.63], [-8.95, 3.43, 23.21], [-6.52, 2.06, 23.21], [-7.27, 3.57, 23.57], [-4.85, 1.91, 23.57], [-9.39, 1.85, 25.22], [-7.15, 3.66, 25.13], [-4.52, 2.29, 26.81], [-7.0, 3.84, 26.7], [-6.15, 2.48, 27.36], [-8.63, 3.8, 27.34], [-8.5, 1.03, 27.68], [-6.11, 5.26, 26.77], [-6.8, 0.96, 27.84], [-4.73, 5.17, 27.82], [-5.8, 0.29, 29.05], [-4.99, 5.35, 53.19], [-3.37, 0.77, 51.64], [-4.99, 5.36, 50.09], [-3.37, 0.79, 47.04], [-4.98, 5.37, 45.49], [-3.37, 0.79, 43.94], [-4.98, 5.36, 40.83], [-3.37, 0.78, 39.28], [-4.98, 5.36, 37.73], [-3.37, 4.46, 34.67], [-4.99, 3.55, 33.12], [-3.37, 4.46, 31.58], [-8.22, 5.35, 53.19], [-6.6, 0.77, 51.64], [-8.22, 5.36, 50.09], [-6.6, 0.79, 47.04], [-8.22, 5.37, 45.49], [-6.6, 0.79, 43.94], [-8.22, 5.36, 40.83], [-6.6, 0.78, 39.28], [-8.22, 5.36, 37.73], [-6.6, 4.46, 34.67], [-8.22, 3.55, 33.12], [-6.6, 4.46, 31.57], [-6.6, 2.61, 53.19], [-4.99, 3.52, 51.64], [-6.6, 2.61, 50.09], [-4.98, 3.53, 47.04], [-6.6, 2.62, 45.49], [-4.98, 3.53, 43.94], [-6.6, 2.62, 40.83], [-4.98, 3.53, 39.28], [-6.6, 2.62, 37.73], [-4.99, 1.72, 34.67], [-6.6, 0.81, 33.12], [-4.99, 1.72, 31.58], [-1.75, 5.35, 53.19], [-0.14, 0.77, 51.64], [-1.75, 5.36, 50.09], [-0.14, 0.79, 47.04], [-1.75, 5.37, 45.49], [-0.13, 0.79, 43.94], [-1.75, 5.36, 40.83], [-0.14, 0.78, 39.28], [-1.75, 5.36, 37.73], [-0.14, 4.46, 34.67], [-1.75, 3.55, 33.12], [-0.14, 4.46, 31.58], [-0.14, 2.61, 53.19], [-8.22, 3.52, 51.64], [-0.14, 2.61, 50.09], [-8.22, 3.53, 47.04], [-0.13, 2.62, 45.49], [-8.22, 3.53, 43.94], [-0.14, 2.62, 40.83], [-8.22, 3.53, 39.28], [-0.14, 2.62, 37.73], [-8.22, 1.72, 34.67], [-0.14, 0.81, 33.12], [-8.22, 1.72, 31.57], [-3.37, 2.61, 53.19], [-1.75, 3.52, 51.64], [-3.37, 2.61, 50.09], [-1.75, 3.53, 47.04], [-3.37, 2.62, 45.49], [-1.75, 3.53, 43.94], [-3.37, 2.62, 40.83], [-1.75, 3.53, 39.28], [-3.37, 2.62, 37.73], [-1.75, 1.72, 34.67], [-3.37, 0.81, 33.12], [-1.75, 1.72, 31.58]], "relaxed_positions_A": [[-4.51, 1.61, 7.29], [-9.64, 1.88, 8.76], [-2.45, 3.49, 9.32], [-1.63, 2.06, 9.33], [-4.09, 3.45, 9.36], [-4.1, 0.74, 9.95], [-1.65, 4.84, 9.85], [-2.44, 0.85, 10.25], [-9.67, 4.72, 10.26], [-4.63, 4.32, 11.83], [-2.14, 1.15, 11.83], [-0.0, 4.66, 13.4], [-2.43, 0.83, 13.4], [-1.68, 4.81, 13.76], [-4.1, 0.68, 13.76], [-4.1, 3.43, 14.33], [-1.68, 2.06, 14.33], [-2.43, 3.57, 14.7], [-0.0, 1.91, 14.7], [-4.59, 1.57, 16.26], [-2.17, 3.92, 16.26], [-0.0, 1.91, 17.83], [-2.43, 3.57, 17.83], [-1.68, 2.06, 18.2], [-4.1, 3.43, 18.2], [-4.1, 0.68, 18.77], [-1.68, 4.81, 18.77], [-2.43, 0.83, 19.13], [-0.0, 4.66, 19.13], [-4.59, 4.32, 20.7], [-2.17, 1.17, 20.7], [-0.0, 4.66, 22.27], [-2.43, 0.83, 22.27], [-1.68, 4.81, 22.63], [-4.1, 0.68, 22.63], [-4.1, 3.43, 23.21], [-1.68, 2.06, 23.21], [-2.43, 3.57, 23.57], [-0.0, 1.91, 23.57], [-4.54, 1.85, 25.22], [-2.29, 3.66, 25.13], [-9.36, 2.3, 26.81], [-2.15, 3.84, 26.7], [-1.3, 2.49, 27.36], [-3.77, 3.8, 27.33], [-3.65, 1.03, 27.67], [-1.25, 5.26, 26.77], [-1.95, 0.97, 27.83], [-9.57, 5.17, 27.82], [-0.94, 0.29, 29.03], [-9.36, 1.61, 7.29], [-4.79, 1.88, 8.76], [-7.3, 3.49, 9.32], [-6.48, 2.06, 9.33], [-8.94, 3.45, 9.36], [-8.95, 0.74, 9.95], [-6.49, 4.84, 9.85], [-7.29, 0.85, 10.25], [-4.82, 4.72, 10.26], [-9.47, 4.32, 11.83], [-6.99, 1.15, 11.83], [-4.85, 4.66, 13.4], [-7.27, 0.83, 13.4], [-6.52, 4.81, 13.76], [-8.95, 0.68, 13.76], [-8.95, 3.43, 14.33], [-6.52, 2.06, 14.33], [-7.27, 3.57, 14.7], [-4.85, 1.91, 14.7], [-9.44, 1.57, 16.26], [-7.02, 3.92, 16.26], [-4.85, 1.91, 17.83], [-7.27, 3.57, 17.83], [-6.52, 2.06, 18.2], [-8.95, 3.43, 18.2], [-8.95, 0.68, 18.77], [-6.52, 4.81, 18.77], [-7.27, 0.83, 19.13], [-4.85, 4.66, 19.13], [-9.44, 4.32, 20.7], [-7.02, 1.17, 20.7], [-4.85, 4.66, 22.27], [-7.27, 0.83, 22.27], [-6.52, 4.81, 22.63], [-8.95, 0.68, 22.63], [-8.95, 3.43, 23.21], [-6.52, 2.06, 23.21], [-7.27, 3.57, 23.57], [-4.85, 1.91, 23.57], [-9.39, 1.85, 25.22], [-7.14, 3.66, 25.13], [-4.51, 2.3, 26.81], [-7.0, 3.84, 26.7], [-6.14, 2.49, 27.37], [-8.62, 3.8, 27.33], [-8.5, 1.03, 27.67], [-6.1, 5.26, 26.77], [-6.8, 0.96, 27.83], [-4.72, 5.17, 27.82], [-5.79, 0.29, 29.03], [-4.99, 5.33, 53.27], [-3.37, 0.75, 51.72], [-4.99, 5.34, 50.17], [-3.37, 0.77, 47.12], [-4.99, 5.35, 45.57], [-3.37, 0.77, 44.02], [-4.99, 5.34, 40.91], [-3.37, 0.76, 39.36], [-4.99, 5.34, 37.81], [-3.37, 4.47, 34.67], [-4.99, 3.56, 33.13], [-3.38, 4.47, 31.57], [-8.22, 5.33, 53.27], [-6.6, 0.75, 51.72], [-8.22, 5.34, 50.17], [-6.6, 0.77, 47.12], [-8.22, 5.35, 45.57], [-6.6, 0.77, 44.02], [-8.22, 5.34, 40.91], [-6.6, 0.76, 39.36], [-8.22, 5.34, 37.81], [-6.6, 4.46, 34.68], [-8.22, 3.54, 33.14], [-6.61, 4.45, 31.59], [-6.6, 2.59, 53.27], [-4.99, 3.5, 51.72], [-6.6, 2.59, 50.17], [-4.99, 3.51, 47.12], [-6.6, 2.6, 45.57], [-4.99, 3.51, 44.02], [-6.6, 2.6, 40.91], [-4.99, 3.51, 39.36], [-6.6, 2.6, 37.81], [-4.99, 1.72, 34.67], [-6.6, 0.81, 33.12], [-4.99, 1.73, 31.59], [-1.75, 5.33, 53.27], [-0.14, 0.75, 51.72], [-1.75, 5.34, 50.17], [-0.14, 0.77, 47.12], [-1.75, 5.35, 45.57], [-0.14, 0.77, 44.02], [-1.75, 5.34, 40.91], [-0.14, 0.76, 39.36], [-1.75, 5.34, 37.81], [-0.14, 4.46, 34.67], [-1.75, 3.56, 33.12], [-0.12, 4.45, 31.59], [-0.14, 2.59, 53.27], [-8.22, 3.5, 51.72], [-0.14, 2.59, 50.17], [-8.22, 3.51, 47.12], [-0.14, 2.6, 45.57], [-8.22, 3.51, 44.02], [-0.14, 2.6, 40.91], [-8.22, 3.51, 39.36], [-0.14, 2.6, 37.81], [-8.22, 1.71, 34.67], [-0.14, 0.81, 33.12], [-8.21, 1.71, 31.57], [-3.37, 2.59, 53.27], [-1.76, 3.5, 51.72], [-3.37, 2.59, 50.17], [-1.75, 3.51, 47.12], [-3.37, 2.6, 45.57], [-1.75, 3.51, 44.02], [-3.37, 2.6, 40.91], [-1.75, 3.51, 39.36], [-3.37, 2.6, 37.81], [-1.75, 1.72, 34.67], [-3.37, 0.82, 33.12], [-1.76, 1.73, 31.58]], "largest_force_eV_per_A": 0.025}, "notes_on_the_results": {"warnings": ["Alone, the slab of Si₂N₂O has states deep in its gap, as a face that isn't fully reconstructed does. Its bare levels, the dipole and the work may therefore be far from a real surface's, and so may the line-up where the crystals hardly bond.", "The joined cell has rearranged, moving an atom of O in Si₂N₂O by 1.6 Å and an atom of S in MoS₂ by 1.8 Å, and another search could end elsewhere.", "Alone, the slab of Si₂N₂O has rearranged, moving an atom of O by 1.6 Å, much as in the joined cell. Its bare levels are that slab's, and the work is measured against it.", "Alone, the slab of MoS₂ has rearranged, moving an atom of S by 1.8 Å, much as in the joined cell. Its bare levels are that slab's, and the work is measured against it.", "The comparison with measurements had each search's own bare slabs and joined cell, so it doesn't test a work that is found this way."]}, "run_times": ["structure search with the learned potential PET-MAD and D3 (172 atoms): 426 s on 16 vCPUs (AMD EPYC).", "r²SCAN+rVV10 potentials and edges of a bulk crystal in our DFT code, 2 runs (6 to 10 atoms): 5 to 12 s each on 16 vCPUs (AMD EPYC, Intel Xeon).", "HSE06 band edges of a bulk crystal in our DFT code, 2 runs (6 to 10 atoms): 6 to 7 s each on 16 vCPUs (AMD EPYC).", "r²SCAN+rVV10 relaxation of a slab in our DFT code, 3 runs (72 to 172 atoms): 64 to 741 s each on 16 vCPUs (AMD EPYC).", "r²SCAN+rVV10 single point of a slab in our DFT code, 3 runs (72 to 172 atoms): 28 to 103 s each on 16 vCPUs (AMD EPYC, Intel Xeon).", "r²SCAN+rVV10 single point of the table's slab in our DFT code (100 atoms): 93 s on 16 vCPUs (Intel Xeon).", "r²SCAN+rVV10 single point of a slab in our DFT code, 2 runs (172 atoms): 99 to 212 s each on 16 vCPUs (AMD EPYC, Intel Xeon).", "r²SCAN+rVV10 single point of a slab in our DFT code, 2 runs (72 to 100 atoms): 37 to 58 s each on 8 vCPUs (AMD EPYC, Intel Xeon).", "potentials and band edges of a bulk crystal in our DFT code, in r²SCAN+rVV10, 2 runs (6 to 10 atoms): 9 s each on 16 vCPUs (Intel Xeon).", "search of a film's placings with the learned potential PET-MAD and D3 (172 atoms): 91 s on 16 vCPUs (Intel Xeon).", "r²SCAN+rVV10 relaxation of a slab in our DFT code (172 atoms): 148 s on 32 vCPUs (Intel Xeon).", "HSE06 band edges of Si₂N₂O, at listed points and over the zone, in our DFT code (10 atoms): 11 s on 16 vCPUs (AMD EPYC).", "HSE06 band edges of MoS₂, at listed points and over the zone, in our DFT code (6 atoms): 10 s on 16 vCPUs (AMD EPYC)."]}